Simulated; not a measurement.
{"formula": "CaGa4S7", "space_group": "Pmn2_1", "property": "effective masses", "method": {"name": "r²SCAN without spin–orbit coupling or phonons, as the bare bands' conductivity masses, averaged over each edge's carriers at 300 K", "program": "The DFT code and BoltzTraP2 26.3.1", "known_error": "In our tests against HSE06 with spin–orbit coupling, r²SCAN's mean masses were 8% off for the electrons of 12 semiconductors and 13% off for the holes of nine, which were mostly too light."}, "notes": ["A carrier's mass is the harmonic mean over directions.", "The distance to the next band is the least at one k-point, among the states within 0.1 eV of the edge.", "Coordinates of k are in the reciprocal axes of the conventional cell.", "The remaining notes are on the crystal's structure and ground state.", "The gap in r²SCAN is typically 20 to 30% too narrow, by our tests."], "caution": "The crystal's structure or ground state is in some doubt; see the notes after the results.", "structure": {"cell": {"a": 15.045, "b": 6.263, "c": 6.08}, "sites": [["Ca", "2a", 0, 0.0804, 0], ["Ga", "4b", 0.1208, 0.6514, 0.2266], ["Ga", "4b", 0.2508, 0.1665, 0.2379], ["S", "2a", 0, 0.8195, 0.3668], ["S", "4b", 0.1167, 0.3032, 0.3202], ["S", "4b", 0.1158, 0.7248, -0.1399], ["S", "4b", 0.2511, 0.187, -0.1459]], "relaxed_in": "r²SCAN", "starting_structure": "a guess, made by putting other elements into a known structure and scaling its cell"}, "values": {"electron_mass_mₑ": 0.49, "electron_masses_by_direction_mₑ": {"along a": 0.25, "along c": 0.7, "along b": 1.3}, "electron_density_of_states_mass_mₑ": 0.52, "effective_density_of_conduction_states_at_300_K_per_cm3": 9.4e+18, "conduction_bottom_at": "Γ", "distance_to_the_next_conduction_band_eV": 0.19, "hole_mass_mₑ": 1.9, "hole_masses_by_direction_mₑ": {"along c": 0.69, "along a": 8.1, "along b": 25}, "hole_density_of_states_mass_mₑ": 4.8, "effective_density_of_valence_states_at_300_K_per_cm3": 2.7e+20, "valence_top_at": "zone-boundary point k = (0, 0.5, 0)", "distance_to_the_next_valence_band_eV": 0.0}, "ground_state": {"method": "r²SCAN", "program": "dft", "energy_above_hull_meV_per_atom": 50, "magnetic_order": "none"}, "notes_on_the_results": {"notes": ["The valence band comes within 0.02 eV of its top at Γ too.", "The remaining notes are on the crystal's structure and ground state.", "The crystal's relaxation moved far from the starting structure."]}, "run_times": {"this_property": ["r²SCAN single point with band energies, 6 runs (24 atoms, 18 k-points): from 12 s (bands at 27 k-points) to 84 s (bands at 320 k-points) on 16 vCPUs, summing to 5.0 min.", "BoltzTraP2, band interpolation and Boltzmann transport (24 atoms, 9 bands, 568 irreducible k-points): 14 s on 4 vCPUs (AMD EPYC).", "Together these used 80 vCPU-minutes."]}}